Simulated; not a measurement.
{"film": "amorphous In–Ga–Zn oxide (In:Ga:Zn = 1:1:2)", "defect": "an oxygen vacancy", "series": "Oxygen vacancies in amorphous In–Ga–Zn oxide (In:Ga:Zn = 1:1:2), from site to site", "method": "Plane-wave PAW DFT in our DFT code, at the one k-point (¼, ¼, ¼) and at the film's own fixed lattice. r²SCAN found the structures, with the middle of a smooth cutoff at 330 eV in the searches and then at 540 eV. HSE06, DD-PBE0 and HISS are single points at those structures, at 510 eV. DD-PBE0 has 1/ε∞ = 0.28 of exact exchange, by the film's calculated ε∞, and HISS is a double range-separated hybrid. An even number of electrons was relaxed without spin, and then tested for a lower magnetic state in r²SCAN, but in the hybrids only at saddles with a narrow gap. \"HSE06, relaxed\" is no single point, but has each structure converged again in HSE06. At each charge DFT relaxed starting structures about the site, and for a full shell that stayed there a learned potential proposed more. The lowest form at the site was taken, which needn't be the lowest in the cell. Where hops were searched, it then settled, step by step, into any lower minimum that it reaches with its electrons kept, either over less than 0.2 eV or, if that minimum is no hop away, by a way no higher than its lowest hop. Values are for the settled form unless they say otherwise. A vacancy lies at that O site of the perfect film which is left over when all O are matched to those by the least movement, so it can move while trapped electrons stay on some of the same metals. An ionised one often settles at another site, and its main level then includes that move. Annealing, which wasn't done, would let an ionised one find lower sites and the glass close up further about it, and so raise its levels. A hop moves an O or H by over 1.5 Å to another site, or changes what an H is bonded to. It keeps any trapped electrons at every minimum and saddle on its way, and in r²SCAN has a barrier back of at least 0.15 eV. Its barrier is r²SCAN's highest saddle over the start, with no zero-point energy or correction for images. Where it has several, those within 0.1 eV of that one were tested too, and some lower ones, as where its prefactor is large. Its rate adds the waiting time over any of them that lengthens the wait by a quarter or more in some method. An untested one may still be the slowest. A rate is along that one way, and counts no time in any minimum but the start. A hop's end may fall further. A single hop may be undone, so these aren't the activation energies of diffusion. Climbing-image nudged elastic bands (NEBs) ran towards the likeliest neighbouring minima. A saddle was sought at each hump, and any that converged was relaxed down both sides, until saddles, or NEBs with no hump, joined the two ends, or a few rounds had run. The lowest hops found are given, with each sort of end in turn. Rates are from harmonic transition-state theory with quantum modes and no thermal expansion, times Skodje and Truhlar's tunnelling factor for a parabolic barrier. A prefactor is one saddle's rate divided by exp(−barrier/kT), so it includes the zero-point energy, which the barrier leaves out. Every method's rate has r²SCAN's prefactor, in which any other mode within 15 cm⁻¹ of zero counts as 15. The modes are the whole cell's, at the lower cutoff. Structures and charges are r²SCAN's. In, Ga and Zn count as bonded to O within 2.65, 2.35 and 2.5 Å, and to H within 2.45, 2.2 and 2.25. A bond to O is broken or made if it passes that by 0.15 Å on both sides. Coordinates are in Å from the O, the vacant site, the H or the middle of two H.", "film's_making": "The film is modelled by 8 cubic, periodic and stoichiometric cells of 162 atoms, with no surface and no hydrogen of their own. A learned potential cooled each from a melt, at 30 K/ps from 1,900 to 700 K, at no pressure. Most compositions were cooled more slowly, but those like this one then tend to crystallise. r²SCAN relaxed the cells to zero pressure, though a cube keeps a shear stress of about 1 GPa, and aged them: it put a vacancy (neutral, and +2) or a proton at each O, or a hydride beside each metal atom, relaxed, undid that and relaxed again, and kept any form that was over 0.04 eV lower with no O–O or metal–metal bond. A wider search can still find lower ones. A sputtered or ALD film isn't made so, and its structure may differ.", "known_errors": "At 34 sites r²SCAN's search was repeated with twice the effort and another seed. Of their 50 lowest barriers, 37 stayed within 0.05 eV. The rest moved by a median of 24%, and three several-fold, mostly as the defect began in another form. At the full cutoff and with opposite finite differences, 12 hops' r²SCAN prefactors moved by 0.08 of a decade (root mean square; 20%), but the harmonic approximation itself wasn't tested. Converged again in cells eight times as large, in r²SCAN at the lower cutoff, 61 barriers moved by 0.10 eV (root mean square; 12% of their mean), and most where the defect rearranges the film widely. Nine more had saddles whose filled level lay over r²SCAN's conduction edge or within 0.3 eV of it, and at least four of those ionised. Even with their electrons kept at the defect, the nine fell by 25% on average (17% in HSE06 at those structures), and two by over 75%. At the same structures, 31 r²SCAN barriers differed in VASP by 0.05 eV (root mean square; 6%). Against the RPA at the same structures, 36 barriers of defects with H were on average 12% lower in r²SCAN, and 7 to 8% in HSE06 and DD-PBE0, while HISS's scattered by 12%. For 24 of bare vacancies, the root mean square difference was 5% in HSE06 and DD-PBE0, 10% in r²SCAN and 14% in HISS. ", "lab_check": "We found no measured barrier or rate that is known to be this defect's, so these values are unchecked. Models of films' anneals and transistors' drift that were built on like calculations have missed their tests against measurements.", "cell": {"atoms": "In18 Ga18 Zn36 O90", "side_Å": 12.81, "film's_density_g/cm³": 5.67}, "site": "cell 1, site 73 (In2Zn2), an O that was chosen at random, apart from its cell's others", "charges": [{"charge": "+2", "start": {"vacant_O_site_in_the_perfect_film": {"its_metals_(and_how_many_O_each_has)": "In at 2.04 Å (5 O), Zn at 2.07 Å (4 O), Zn at 2.10 Å (4 O), In at 2.17 Å (5 O)", "Bader_charge_e": -1.29, "electron's_potential_energy_over_the_mean_at_O_eV": -0.17}}, "search": "11 relaxations at neighbouring places, 24 NEBs and 22 saddles", "hops": [{"hop": "the vacancy moves", "saddles_on_the_way": 1, "film's_change": {"furthest_move": "O by 1.86 Å", "move_over_0.5_Å": "6 O, 2 Zn, 1 In and 2 Ga", "bonds_broken": "2 In–O, 1 Ga–O and 3 Zn–O", "bonds_made": "1 In–O, 1 Ga–O and 1 Zn–O"}, "saddle": {"its_unstable_mode_moves_most": "O", "moving_O's_metals": "Zn at 1.96 Å (3 O), In at 2.04 Å (5 O), Zn at 2.13 Å (4 O), In at 2.56 Å (6 O)", "atoms_within_3.5_Å_of_the_moving_O_xyz": "O 0.00 0.00 0.00; Zn 1.31 -0.49 1.38; In -0.03 -0.53 -1.97; Zn -1.25 0.67 1.59; O 0.60 1.06 2.16; In 1.05 2.32 0.27; O -0.97 2.93 -0.12; O -3.08 0.14 -0.47; O -1.61 -1.88 -2.02; Zn -2.72 -1.63 -0.40; O -1.34 1.09 -2.76; O 2.73 -1.56 0.86", "imaginary_wavenumber_cm⁻¹": 94}, "end": {"metals_about_the_emptied_site": "Zn4"}, "end_over_the_start_eV": {"r²SCAN": 0.21, "HSE06": 0.16, "DD-PBE0": 0.14, "HISS": 0.01, "HSE06, relaxed": 0.17}, "barrier_eV": {"r²SCAN": 0.71, "HSE06": 0.71, "DD-PBE0": 0.72, "HISS": 0.72, "HSE06, relaxed": 0.72}, "barrier's_range_across_methods": {"eV": 0.02, "percent_of_their_mean": 2}, "zero-point_change_eV": 0.02, "rates": {"100 °C": {"prefactor_THz": 1.4, "log10_of_the_rate_per_second": {"r²SCAN": 2.6, "HSE06": 2.5, "DD-PBE0": 2.5, "HISS": 2.4, "HSE06, relaxed": 2.4}, "range_in_decades": 0.2}, "250 °C": {"prefactor_THz": 1.5, "log10_of_the_rate_per_second": {"r²SCAN": 5.4, "HSE06": 5.3, "DD-PBE0": 5.3, "HISS": 5.2, "HSE06, relaxed": 5.2}, "range_in_decades": 0.2}, "400 °C": {"prefactor_THz": 1.6, "log10_of_the_rate_per_second": {"r²SCAN": 6.9, "HSE06": 6.9, "DD-PBE0": 6.8, "HISS": 6.8, "HSE06, relaxed": 6.8}, "range_in_decades": 0.1}}}, {"hop": "the vacancy moves", "saddles_on_the_way": 1, "at_the_highest": "a rearrangement on the way", "film's_change": {"furthest_move": "O by 1.51 Å", "move_over_0.5_Å": "3 O and 4 Zn", "bonds_broken": "1 In–O and 5 Zn–O", "bonds_made": "1 In–O and 2 Zn–O"}, "saddle": {"its_unstable_mode_moves_most": "O", "moving_O's_metals": "Zn at 1.91 Å (4 O), Zn at 1.93 Å (4 O), Zn at 1.95 Å (4 O)", "atoms_within_3.5_Å_of_the_moving_O_xyz": "O 0.00 0.00 0.00; Zn -1.36 -0.41 -1.27; Zn 1.82 0.33 0.54; Zn -0.50 1.81 0.54; Zn -1.02 -0.59 2.44; O 1.48 2.31 0.45; Zn -0.58 -2.91 -0.01; O -1.33 1.25 2.35; O -0.89 -2.43 1.83; O -2.48 1.10 -1.69; O -2.00 -2.22 -1.22; O -0.83 -0.72 -3.18; O 3.35 -0.37 -0.48", "imaginary_wavenumber_cm⁻¹": 70}, "end": {"metals_about_the_emptied_site": "InZn3"}, "end_over_the_start_eV": {"r²SCAN": 0.47, "HSE06": 0.56, "DD-PBE0": 0.56, "HISS": 0.56, "HSE06, relaxed": 0.55}, "barrier_eV": {"r²SCAN": 0.71, "HSE06": 0.78, "DD-PBE0": 0.8, "HISS": 0.89, "HSE06, relaxed": 0.78}, "barrier's_range_across_methods": {"eV": 0.18, "percent_of_their_mean": 23}, "zero-point_change_eV": -0.03, "rates": {"100 °C": {"prefactor_THz": 3.1, "log10_of_the_rate_per_second": {"r²SCAN": 2.9, "HSE06": 2.0, "DD-PBE0": 1.8, "HISS": 0.5, "HSE06, relaxed": 1.9}, "range_in_decades": 2.4}, "250 °C": {"prefactor_THz": 2.8, "log10_of_the_rate_per_second": {"r²SCAN": 5.6, "HSE06": 5.0, "DD-PBE0": 4.8, "HISS": 3.9, "HSE06, relaxed": 4.9}, "range_in_decades": 1.7}, "400 °C": {"prefactor_THz": 2.6, "log10_of_the_rate_per_second": {"r²SCAN": 7.1, "HSE06": 6.6, "DD-PBE0": 6.5, "HISS": 5.8, "HSE06, relaxed": 6.6}, "range_in_decades": 1.3}}}, {"hop": "the vacancy moves", "saddles_on_the_way": 2, "at_the_highest": "a rearrangement on the way", "film's_change": {"furthest_move": "O by 1.88 Å", "move_over_0.5_Å": "4 O, 1 Ga and 4 Zn", "bonds_broken": "2 In–O, 1 Ga–O and 6 Zn–O", "bonds_made": "1 Ga–O and 4 Zn–O"}, "saddle": {"its_unstable_mode_moves_most": "O", "moving_O's_metals": "In at 1.99 Å (4 O), In at 2.10 Å (6 O)", "atoms_within_3.5_Å_of_the_moving_O_xyz": "O 0.00 0.00 0.00; In -1.68 0.93 -0.49; In 0.71 -1.80 0.82; Zn -0.62 0.45 2.45; Zn 0.38 0.08 -2.58; O 1.10 -0.26 2.55; O -0.80 1.56 -2.28; O 2.38 -1.68 -0.34; Ga 3.03 -0.09 -0.91; Zn 2.20 1.25 2.01; O -3.17 -0.49 -0.52; O -1.11 -2.65 1.70; O 3.10 1.23 0.31; O 2.23 0.49 -2.51", "imaginary_wavenumber_cm⁻¹": 158}, "end": {"metals_about_the_emptied_site": "In2GaZn"}, "end_over_the_start_eV": {"r²SCAN": 0.68, "HSE06": 0.55, "DD-PBE0": 0.49, "HISS": 0.33, "HSE06, relaxed": 0.56}, "barrier_eV": {"r²SCAN": 0.89, "HSE06": 0.76, "DD-PBE0": 0.71, "HISS": 0.58, "HSE06, relaxed": 0.77}, "barrier's_range_across_methods": {"eV": 0.3, "percent_of_their_mean": 41}, "zero-point_change_eV": 0.07, "rates": {"100 °C": {"prefactor_THz": 0.04, "log10_of_the_rate_per_second": {"r²SCAN": -1.4, "HSE06": 0.4, "DD-PBE0": 1.0, "HISS": 2.7, "HSE06, relaxed": 0.3}, "range_in_decades": 4.1}, "250 °C": {"prefactor_THz": 0.058, "log10_of_the_rate_per_second": {"r²SCAN": 2.2, "HSE06": 3.5, "DD-PBE0": 3.9, "HISS": 5.2, "HSE06, relaxed": 3.4}, "range_in_decades": 2.9}, "400 °C": {"prefactor_THz": 0.068, "log10_of_the_rate_per_second": {"r²SCAN": 4.2, "HSE06": 5.2, "DD-PBE0": 5.5, "HISS": 6.5, "HSE06, relaxed": 5.1}, "range_in_decades": 2.3}}}]}, {"charge": "0", "start": {"vacant_O_site_in_the_perfect_film": {"its_metals_(and_how_many_O_each_has)": "In at 2.04 Å (5 O), Zn at 2.07 Å (4 O), Zn at 2.10 Å (4 O), In at 2.17 Å (5 O)", "Bader_charge_e": -1.29, "electron's_potential_energy_over_the_mean_at_O_eV": -0.17}, "trapped_electrons": {"of_the_highest_filled_level": "In with 4 O has 25% (and gains 0.80 e), Zn with 3 O has 15% (and gains 0.31 e)", "closest_of_those_metals": "In–Zn at 2.62 Å, against 3.32 in the perfect film"}}, "search": "12 relaxations at neighbouring places, 26 NEBs and 24 saddles", "ionising": "It can give electrons to the conduction band. In r²SCAN the lowest such way found has its top 1.03 eV over the start. That is only an upper bound, and has no rate, since the band lies well over its true edge at this k-point. That way is lower than any hop that was found at this charge, so in r²SCAN it would probably ionise first.", "hops": [{"hop": "the vacancy moves", "saddles_on_the_way": 4, "at_the_highest": "a rearrangement on the way", "film's_change": {"furthest_move": "O by 3.42 Å", "move_over_0.5_Å": "7 O and 1 Zn", "bonds_broken": "2 In–O, 1 Ga–O and 3 Zn–O", "bonds_made": "3 In–O, 1 Ga–O and 5 Zn–O"}, "saddle": {"its_unstable_mode_moves_most": "Zn", "moving_O's_metals": "Zn at 1.99 Å (4 O), Zn at 2.04 Å (4 O), In at 2.23 Å (5 O), Zn at 2.48 Å (5 O)", "atoms_within_3.5_Å_of_the_moving_O_xyz": "O 0.00 0.00 0.00; Zn -1.53 0.82 -0.97; Zn 0.12 -0.99 1.78; In 0.80 -0.24 -2.07; Zn 2.37 0.42 0.59; O 1.23 0.50 2.42; O 2.49 -0.87 -0.87; Zn 0.74 2.25 1.50; O 1.88 2.20 -0.03; O -2.32 -0.96 -1.60; O -0.46 1.31 -2.64; Ga 1.56 -2.51 -0.44; O 0.81 -2.74 1.15; O 0.45 -2.37 -1.92; O -2.45 2.08 0.16; In -3.07 -1.49 0.31", "imaginary_wavenumber_cm⁻¹": 48}, "end": {"trapped_electrons": {"of_the_highest_filled_level": "In with 4 O has 31% (and gains 0.81 e)"}, "metals_about_the_emptied_site": "In2Ga"}, "end_over_the_start_eV": {"r²SCAN": -0.51, "HSE06": -0.52, "DD-PBE0": -0.51, "HISS": -0.48, "HSE06, relaxed": -0.53}, "barrier_eV": {"r²SCAN": 1.04, "HSE06": 1.04, "DD-PBE0": 1.03, "HISS": 1.09, "HSE06, relaxed": 1.05}, "barrier's_range_across_methods": {"eV": 0.06, "percent_of_their_mean": 5}, "zero-point_change_eV": 0.02, "other_saddles_that_slow_it": [{"over_r²SCAN's_highest_eV": {"r²SCAN": -0.04, "HSE06": 0.25, "DD-PBE0": 0.4, "HISS": 0.68}, "imaginary_wavenumber_cm⁻¹": 114, "zero-point_change_eV": -0.07, "prefactor_THz": {"100 °C": 71.0, "250 °C": 54.0, "400 °C": 48.0}}, {"over_r²SCAN's_highest_eV": {"r²SCAN": -0.11, "HSE06": -0.02, "DD-PBE0": 0.04, "HISS": 0.21}, "imaginary_wavenumber_cm⁻¹": 134, "zero-point_change_eV": -0.07, "prefactor_THz": {"100 °C": 68.0, "250 °C": 51.0, "400 °C": 45.0}}], "rates": {"100 °C": {"prefactor_THz": 0.23, "log10_of_the_rate_per_second": {"DD-PBE0": -5.4}}, "250 °C": {"prefactor_THz": 0.25, "log10_of_the_rate_per_second": {"DD-PBE0": 0.0}}, "400 °C": {"prefactor_THz": 0.26, "log10_of_the_rate_per_second": {"DD-PBE0": 2.9}}}, "notes": ["At the end, in r²SCAN, the highest filled level lies over the conduction edge or within 0.3 eV of it, so in a larger cell the band may take its electrons.", "Its rates count the other saddles given too, while the barrier and the prefactor beside them are those of r²SCAN's highest alone. A height over it is from single points at both saddles, as the search left them, with spin tested only at a narrow gap.", "It has no rate in r²SCAN, HSE06, HISS and relaxed HSE06, where at another of its saddles the highest filled level lies over the conduction edge or within 0.3 eV of it."]}], "notes": ["Its first way out only rearranged the O about it, while its electrons stayed on the same two metals. The search went on past such minima, and counted them as its own site."]}], "note_on_the_runs": "A run of rough relaxations has up to four, with the time of all and the steps of the longest.", "run_times": ["rough r²SCAN relaxations of a search, in our DFT code, 6 runs (161 atoms): 321 to 538 s each on 8 vCPUs (AMD EPYC).", "rough r²SCAN bands, with their saddles and descents, in our DFT code, 48 runs (161 atoms): 120 to 1,889 s each on 8 vCPUs (AMD EPYC, Intel Xeon).", "r²SCAN saddle search and single point, in our DFT code, 4 runs (161 atoms): 180 to 275 s each on 8 vCPUs (AMD EPYC).", "single points in HSE06, DD-PBE0, HISS, with the search for lower states, in our DFT code, 7 runs (161 atoms): 41 to 49 s each on one H200.", "HSE06 saddle search and single point, in our DFT code, 4 runs (161 atoms): 26 to 40 s each on one H200.", "r²SCAN relaxation and single point, in our DFT code, 5 runs (161 atoms): 183 to 255 s each on 8 vCPUs (AMD EPYC, Intel Xeon).", "HSE06 relaxation and single point, in our DFT code, 3 runs (161 atoms): 19 to 23 s each on one H200.", "the whole cell's rough r²SCAN force constants, by finite differences, in our DFT code, 6 runs (161 atoms): 136 to 192 s each on one H200.", "rough r²SCAN bands, with their saddles and descents, in our DFT code, 2 runs (161 atoms): 55 to 88 s each on one H100.", "single points in HSE06, DD-PBE0, HISS, with the search for lower states, in our DFT code (161 atoms): 43 s on one H100.", "HSE06 relaxation and single point, in our DFT code (161 atoms): 41 s on one H100.", "the whole cell's rough r²SCAN force constants, by finite differences, in our DFT code, 2 runs (161 atoms): 167 to 177 s each on one H100.", "single points in r²SCAN, HSE06, DD-PBE0, HISS, with the search for lower states, in our DFT code, 4 runs (161 atoms): 39 to 268 s each on one H100."]}